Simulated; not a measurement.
{"property": "binding of a point defect to a dislocation", "host": "Zr", "host_structure": "hcp", "dislocation": "prismatic ⟨a⟩ edge dislocation", "burgers_vector": "1/3⟨11-20⟩, 3.18 Å long", "line": "[0001]", "glide_plane": "{1-100}", "defect": "Ru in place of Zr", "series": ["Substitutes for Zr, and its vacancy, at the prismatic ⟨a⟩ edge dislocation in Zr, by defect", "Ru in place of Zr at the dislocations of Zr, by dislocation", "Substitutional Ru at the prismatic ⟨a⟩ edge dislocation in hcp elements, by host"], "definition": "The defect's energy in the perfect crystal less that at its best place found at the core, each over the same cell without it, so that a positive value means attraction. The defect is defined by the atoms added and removed, and may take any shape.", "cell": "A periodic cell of 648 atoms, 10.2 Å long along the line, has two straight dislocations of opposite sign. Each lies 25 Å from the nearest other, and the cell was strained to cancel its mean normal stresses across the line, which leaves shear stresses of up to 0.1 GPa. Like dislocations repeat every 43 Å on a glide plane, which makes a split or spread core narrower than a lone one. One dislocation takes the defect.", "method": "Plane-wave PAW DFT in our DFT code, at 0 K, with no vibrations or spin–orbit coupling. Every run has a cutoff of 330 eV (the middle of its fade, and below the program's default for many elements) and Gaussian smearing of 0.25 eV. PBEsol relaxed the structures, at its own lattice. The values in r²SCAN and RPBE are single points on those, scaled to each one's own volume. Each supercell's energy follows our DFT code's search for lower electronic states, magnetic ones included. The reference is a perfect supercell of 256 atoms with the same length along the line. Forces are under 0.02 eV/Å, with the atoms over 13 Å across the line from the defect held, on a 1×1×2 k-mesh that is shifted by a quarter step. Half-shifted meshes of 2×2×6 and 3×3×6 in the two cells, run from the same moments with no new search, change PBEsol's binding by +0.03 eV, which is added to each method's value. They also decide between places within 0.08 eV.", "search": "At the core the learned potential PET-MAD made 47 relaxations, from unlike sites and from random leaps. DFT relaxed 4 structures: the lowest of those and some sites picked for their strain or bonding. The perfect crystal was searched likewise, with 3 in DFT.", "known_errors": "This kind of calculation narrowly missed its check against measurements. r²SCAN gave 9 of 13 bindings within a factor of 1.5 (median error 18%), while H in Al, N in Fe, O in Ta and Ag in Al were 36 to 70% too weak. Differences between like cases had 13 of 16 signs right, but a median error of 53%, where 50% was allowed. That covers only the hosts Al, Fe, Ni, Cu, Ag, Ta and W. In a test with embedded-atom potentials, this cell bound a vacancy 27% more strongly in Mg and 57% more strongly in Zr than a cell over twice as wide. In 5 DFT repeats, a line at least half as long again changed the binding by 0.015 eV (3%) on average. In 11 random cases, a search twice as wide and from another seed changed none by over 0.03 eV (3%). On nine bindings in Al, Cu, Mo and W, eight of them in smaller cells, r²SCAN in VASP differed by 0.012 eV (2%) on average, and by at most 0.035 eV (9%). On 27 in Al, Nb and Ta it differed by 0.029 eV (4%) on average, and most for Fe, whose moments differed too: by 0.12 eV (14%) in Ta, and by 0.23 eV in Nb, where our DFT code found no binding. In 58 tests of r²SCAN, PBEsol and RPBE on small cells, these settings gave forces within 0.5% of those at 600 eV with the default cores.", "binding_energy_eV": {"PBEsol": 1.22, "r²SCAN": 1.52, "RPBE": 1.34}, "agreement": "All find attraction. They span 0.30 eV, or 22% of their mean size.", "by_place": {"about": "PBEsol's binding at each unlike place that it relaxed, on the relaxations' mesh, plus the finer meshes' change of the best place's binding. So the other rows can be 0.1 eV off.", "columns": ["x from the core's middle (Å)", "y", "the clean site's volume (% over the crystal's)", "nearest atoms", "binding (eV)"], "rows": [[0.6, -1.5, -4.2, "7 Zr at 2.56–3.00 Å", 1.22], [19.3, 2.5, 0.0, "8 Zr at 2.71–3.13 Å", 0.05, "between the dislocations"], [1.4, 1.5, 9.0, "7 Zr at 2.60–3.04 Å", -0.17]]}, "structures_in_PBEsol": {"about": "Of the main states. Atoms are given in Å from the guest, with z along the line, and at the core y normal to {1-100}. The crystal's nearest neighbours are 3.17 Å apart. A Löwdin charge depends on its basis, and suits only a comparison of the two places.", "clean_core": {"atoms_unlike_the_crystal's_by_common_neighbour_analysis_in_5.12_ang_of_line": {"other": 16}}, "at_the_core": {"ang_from_the_core's_middle": 1.6, "side": "the extra half-plane's (compressed)", "clean_site's_Voronoi_volume_percent_over_the_crystal's": -4.2, "nearest_atoms": "7 Zr at 2.56–3.00 Å", "ang_off_its_site": 0.33, "host_atoms_that_moved_over_0.3_bonds": 0, "Lowdin_charge_e": 0.04, "moment_added_to_the_cell_muB": 0.0, "atoms": ["Ru 0.00 0.00 0.00", "Zr -2.55 0.03 0.27", "Zr 2.66 0.06 0.12", "Zr -1.11 1.25 -2.22", "Zr 0.45 -1.50 -2.34", "Zr 0.37 -1.39 2.42", "Zr 0.41 2.80 0.17", "Zr -1.18 -2.75 0.15", "Zr -1.18 1.32 2.78", "Zr 1.87 -2.84 0.14", "Zr 1.78 1.31 -2.62", "Zr 1.78 1.33 2.86", "Zr -2.61 -1.53 -2.35", "Zr -2.63 -1.59 2.78", "Zr -2.94 3.06 0.15", "Zr 3.37 -1.66 -2.41", "Zr 3.32 -1.62 2.67"]}, "in_the_perfect_crystal": {"nearest_atoms": "8 Zr at 2.66–3.31 Å", "ang_off_its_site": 0.64, "host_atoms_that_moved_over_0.3_bonds": 0, "Lowdin_charge_e": 0.07, "moment_added_to_the_cell_muB": 0.0, "atoms": ["Ru 0.00 0.00 0.00", "Zr 2.65 -0.30 0.01", "Zr 1.07 2.44 0.01", "Zr -0.63 1.43 -2.45", "Zr 0.92 -1.26 -2.45", "Zr 0.93 -1.26 2.46", "Zr -0.63 1.43 2.46", "Zr 1.07 -3.13 0.01", "Zr -2.18 2.49 0.01", "Zr -3.48 -0.23 0.01", "Zr -1.94 -2.90 0.01", "Zr -2.13 -1.23 -2.55", "Zr -2.13 -1.23 2.57", "Zr 2.56 1.48 -2.55", "Zr 2.57 1.48 2.57"]}}, "run_times": ["PBEsol relaxation of the host alone in the dipole's cell, with a search for lower electronic states, in our DFT code (648 atoms): 279 s on one H100.", "a search of a defect's sites and shapes, with the learned potential PET-MAD, 2 runs (256 to 648 atoms): 108 to 170 s each on 16 vCPUs (AMD EPYC, Intel Xeon).", "PBEsol relaxation of the defect in the dipole's cell, with a search for lower electronic states, in our DFT code, 4 runs (648 atoms): 235 to 263 s each on one H100.", "PBEsol single point of the host alone in the dipole's cell, on a finer mesh, in our DFT code (648 atoms): 116 s on one H100.", "PBEsol single point of the defect in the dipole's cell, on a finer mesh, in our DFT code (648 atoms): 107 s on one H100.", "r²SCAN single point of the defect in the dipole's cell, with a search for lower electronic states, in our DFT code (648 atoms): 459 s on one H100.", "r²SCAN single point of the host alone in the dipole's cell, with a search for lower electronic states, in our DFT code (648 atoms): 447 s on one H100.", "RPBE single point of the defect in the dipole's cell, with a search for lower electronic states, in our DFT code (648 atoms): 210 s on one H100.", "RPBE single point of the host alone in the dipole's cell, with a search for lower electronic states, in our DFT code (648 atoms): 210 s on one H100.", "PBEsol relaxation of the host alone in the perfect supercell, with a search for lower electronic states, in our DFT code (256 atoms): 39 s on one H100.", "PBEsol relaxation of the defect in the perfect supercell, with a search for lower electronic states, in our DFT code, 3 runs (256 atoms): 50 to 62 s each on one H100.", "PBEsol single point of the host alone in the perfect supercell, on a finer mesh, in our DFT code (256 atoms): 26 s on one H100.", "PBEsol single point of the defect in the perfect supercell, on a finer mesh, in our DFT code (256 atoms): 32 s on one H100.", "r²SCAN single point of the defect in the perfect supercell, with a search for lower electronic states, in our DFT code (256 atoms): 82 s on one H100.", "r²SCAN single point of the host alone in the perfect supercell, with a search for lower electronic states, in our DFT code (256 atoms): 64 s on one H100.", "RPBE single point of the defect in the perfect supercell, with a search for lower electronic states, in our DFT code (256 atoms): 46 s on one H100.", "RPBE single point of the host alone in the perfect supercell, with a search for lower electronic states, in our DFT code (256 atoms): 40 s on one H100."]}